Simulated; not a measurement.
{"material": "amorphous Si₅₇Al₄₃ oxynitride with 36% N", "family": "silicate, aluminate and oxynitride glasses", "design": {"Al": 43, "Mg": 0, "Sr": 0, "La": 0, "Y": 0, "Sc": 0, "Ta": 0, "Ti": 0, "nitrogen": 36}, "nominal_atomic_percent": {"Si": 22.68, "Al": 17.11, "O": 38.53, "N": 21.67}, "method": "One small cell of this glass, which a learned potential quenched from the melt. r²SCAN in the DFT code relaxed the atoms without spin, in a cell whose volume the potential had set, and HSE06 was run on the result. A gap lies between a cell's highest filled and lowest empty levels at Γ, so tail and defect states count. The formation energy is from the elements' crystals and O₂ and N₂ molecules, with no correction. The quench is many orders of magnitude faster than any real melt's, and the glass has no hydrogen or pores, so a deposited film may be denser or lighter. This composition may crystallise, unmix or lose nitrogen when it is really melted.", "check_against_measurements": "None of these values has been checked against measurements.", "atoms_in_the_cell": {"Al": 14, "N": 18, "O": 32, "Si": 19}, "shows_crystalline_order": false, "formation_energy_ev_per_atom": -2.225, "r2scan_gap_ev": 3.296, "hse06_gap_ev": 4.201, "relaxation": {"converged": true, "steps": 5, "energy_change_ev": -0.104, "largest_force_left_ev_per_angstrom": 0.036}, "structure_from_the_learned_potential": {"cubic_cell_side_angstrom": 9.987, "positions_angstrom": {"Al": [[6.812, 5.67, 0.324], [8.844, 0.84, 5.445], [3.613, 1.133, 6.875], [2.566, 3.713, 8.116], [7.304, 3.016, 0.2], [8.993, 6.264, 5.06], [4.553, 4.52, 6.438], [5.802, 2.307, 7.707], [6.343, 9.398, 6.501], [0.892, 0.747, 7.936], [4.826, 6.965, 4.995], [0.402, 5.93, 2.279], [7.962, 0.352, 8.768], [9.674, 3.424, 7.911]], "N": [[4.025, 2.88, 7.401], [0.408, 1.611, 4.149], [0.488, 6.067, 0.473], [5.107, 2.569, 3.354], [5.874, 4.184, 9.904], [8.162, 4.616, 4.421], [4.389, 4.98, 2.026], [4.927, 7.564, 3.081], [9.72, 0.38, 9.243], [0.337, 5.151, 7.904], [7.65, 2.712, 2.093], [5.544, 6.064, 6.531], [2.914, 4.588, 9.691], [7.792, 6.221, 8.833], [2.665, 2.922, 3.044], [0.737, 6.634, 5.688], [7.042, 1.864, 8.89], [2.138, 7.241, 8.457]], "O": [[7.957, 7.057, 6.186], [6.185, 8.125, 7.84], [0.447, 0.314, 6.284], [9.314, 7.075, 3.37], [3.197, 7.531, 5.299], [7.06, 9.26, 9.88], [5.639, 7.043, 0.498], [8.597, 9.436, 4.356], [1.811, 6.438, 3.188], [4.306, 8.94, 9.413], [2.554, 0.059, 7.94], [0.891, 1.63, 1.484], [3.078, 7.027, 0.912], [1.909, 9.398, 0.34], [4.063, 2.328, 0.884], [9.742, 9.247, 1.853], [7.943, 5.366, 1.701], [6.315, 3.47, 6.374], [5.557, 8.844, 5.03], [2.889, 0.769, 5.348], [1.186, 8.9, 4.116], [8.871, 3.865, 9.493], [1.21, 2.509, 7.962], [0.077, 4.054, 2.64], [7.476, 1.935, 4.644], [2.719, 5.051, 6.896], [5.28, 0.684, 7.003], [4.213, 4.89, 4.689], [6.387, 0.246, 2.938], [8.861, 2.8, 6.481], [7.895, 0.118, 6.879], [3.896, 0.169, 2.805]], "Si": [[8.312, 4.149, 2.738], [9.347, 5.533, 9.248], [4.318, 3.987, 0.543], [5.807, 8.41, 9.465], [3.858, 1.775, 2.44], [2.138, 6.137, 9.877], [4.414, 6.675, 1.768], [7.683, 3.393, 5.496], [0.99, 2.538, 2.863], [9.58, 8.736, 3.352], [0.519, 0.204, 0.735], [5.172, 9.224, 3.413], [4.057, 3.977, 3.377], [1.387, 0.498, 4.916], [2.722, 8.786, 9.054], [1.825, 7.265, 4.56], [6.637, 1.851, 3.159], [1.499, 6.169, 7.146], [6.917, 6.613, 7.342]]}}, "structure_relaxed_by_dft": {"cubic_cell_side_angstrom": 9.987, "positions_angstrom": {"Al": [[6.805, 5.662, 0.328], [8.827, 0.849, 5.472], [3.626, 1.14, 6.859], [2.557, 3.712, 8.113], [7.312, 3.001, 0.19], [8.995, 6.279, 5.062], [4.551, 4.518, 6.438], [5.814, 2.327, 7.749], [6.325, 9.393, 6.506], [0.895, 0.744, 7.931], [4.811, 6.926, 4.997], [0.379, 5.958, 2.259], [7.969, 0.325, 8.785], [9.655, 3.411, 7.924]], "N": [[4.031, 2.885, 7.407], [0.407, 1.612, 4.117], [0.487, 6.083, 0.461], [5.106, 2.569, 3.375], [5.884, 4.166, 9.899], [8.164, 4.605, 4.424], [4.397, 4.978, 2.013], [4.918, 7.562, 3.088], [9.732, 0.359, 9.242], [0.318, 5.151, 7.894], [7.64, 2.712, 2.088], [5.523, 6.069, 6.55], [2.924, 4.589, 9.685], [7.777, 6.211, 8.837], [2.671, 2.934, 3.048], [0.735, 6.651, 5.687], [7.101, 1.859, 8.868], [2.141, 7.223, 8.459]], "O": [[7.961, 7.044, 6.201], [6.198, 8.127, 7.843], [0.438, 0.323, 6.275], [9.31, 7.104, 3.374], [3.194, 7.537, 5.29], [7.049, 9.251, 9.911], [5.632, 7.037, 0.51], [8.599, 9.445, 4.368], [1.795, 6.424, 3.188], [4.309, 8.937, 9.399], [2.549, 0.046, 7.932], [0.916, 1.642, 1.453], [3.068, 7.029, 0.912], [1.935, 9.398, 0.357], [4.088, 2.331, 0.896], [9.749, 9.264, 1.855], [7.967, 5.365, 1.712], [6.335, 3.49, 6.4], [5.54, 8.867, 5.024], [2.875, 0.773, 5.344], [1.183, 8.904, 4.116], [8.876, 3.884, 9.505], [1.203, 2.508, 7.963], [0.075, 4.055, 2.617], [7.464, 1.931, 4.648], [2.701, 5.042, 6.887], [5.29, 0.694, 7.016], [4.226, 4.913, 4.685], [6.379, 0.251, 2.911], [8.871, 2.773, 6.462], [7.886, 0.088, 6.88], [3.889, 0.174, 2.795]], "Si": [[8.319, 4.133, 2.741], [9.339, 5.539, 9.247], [4.323, 3.981, 0.533], [5.812, 8.396, 9.468], [3.864, 1.785, 2.446], [2.139, 6.122, 9.874], [4.397, 6.67, 1.771], [7.677, 3.38, 5.504], [1.003, 2.548, 2.837], [9.583, 8.759, 3.358], [0.541, 0.199, 0.73], [5.164, 9.225, 3.411], [4.069, 3.993, 3.378], [1.376, 0.514, 4.91], [2.722, 8.769, 9.056], [1.818, 7.274, 4.56], [6.639, 1.849, 3.158], [1.49, 6.165, 7.139], [6.912, 6.614, 7.349]]}}, "run_times": ["a learned potential's quench at 7 K/ps in LAMMPS, 4 melts to a run, 4 runs (397 to 402 atoms): 5,010 to 5,038 s each on 4 vCPUs (AMD EPYC).", "a learned potential's quench of 6 small cells in LAMMPS (78 atoms): 215 s on 4 vCPUs (AMD EPYC).", "r²SCAN relaxation, 6 runs (78 to 83 atoms): 15 to 22 s each on 16 vCPUs (AMD EPYC, Intel Xeon).", "r²SCAN single point, 6 runs (78 to 83 atoms): 5 to 7 s each on 16 vCPUs (AMD EPYC, Intel Xeon).", "HSE06 single point, 6 runs (78 to 83 atoms): 11 to 36 s each on 16 vCPUs (AMD EPYC, Intel Xeon)."]}